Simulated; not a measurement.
{"formula": "Zr5CAs3", "space_group": "P6_3/mcm", "property": "plasma frequency and Fermi velocity", "method": {"name": "r²SCAN", "program": "The DFT code and BoltzTraP2 26.3.1", "known_error": "In our tests on 28 metals, its plasma frequencies missed the measured ones by 13% in the median and were mostly too high, most of all in the magnets Fe and FeSn, at 1.7 and 2.6 times the measured."}, "notes": ["BoltzTraP2 interpolated the bands from 952 irreducible k-points. The sums over the Fermi surface are at 300 K, without spin–orbit coupling. The plasma frequency is Drude's, unscreened. All electrons are taken to have one mean free path λ, which isn't calculated. Correlations that make electrons heavier are left out."], "values": {"plasma_frequency_eV": 2.49, "rms_fermi_velocity_1e5_m_per_s": 2.62, "resistivity_times_mean_free_path_1e-16_ohm_m2": 24.6, "lowest_plasma_frequency_eV": 2.02, "highest_plasma_frequency_eV": 3.24, "resistivity_times_mean_free_path_along_best_axis_1e-16_ohm_m2": 16.6, "resistivity_times_mean_free_path_along_worst_axis_1e-16_ohm_m2": 32.4}, "structure": {"cell": {"a": 7.947, "c": 5.732}, "sites": [["Zr", "4d", "1/3", "2/3", 0], ["Zr", "6g", 0.232, 0, 0.25], ["C", "2b", 0, 0, 0], ["As", "6g", 0.5974, 0, 0.25]], "relaxed_in": "r²SCAN", "starting_structure": "a guess, made by putting other elements into another crystal's structure, and relaxing or resizing it with learned potentials"}, "ground_state": {"method": "r²SCAN", "program": "dft", "energy_above_hull_meV_per_atom": 56, "magnetic_order": "none"}, "notes_on_the_results": {"notes": ["The plasma frequency is 2.02 eV in the ab plane and 3.24 along c, with a root mean square of 2.49. On their own k-mesh, these sums have 0.60 states per eV and atom at the Fermi level.", "The resistivity times λ is 32.4 × 10⁻¹⁶ Ω m² in the ab plane and 16.6 along c, with a harmonic mean of 24.6."]}, "run_times": {"this_property": ["r²SCAN single point with band energies, 9 runs (18 atoms, 175 k-points): from 7 s (bands at 35 k-points) to 59 s (bands at 952 k-points) on 16 vCPUs, summing to 3.8 min.", "BoltzTraP2, band interpolation and Boltzmann transport, 5 runs (18 atoms, 7 bands): from 2 s (84 irreducible k-points) to 10 s (952 irreducible k-points) on 4 vCPUs (Intel Xeon), summing to 22 s.", "Together these used 62 vCPU-minutes."]}}